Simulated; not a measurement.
{"title": "Diffusion of Ir through ZrN, as an interstitial", "series": ["Guests in ZrN, between the sites", "Ir in conducting nitrides, between the sites"], "method": "Plane-wave PAW DFT in our DFT code, in a neutral periodic cell of the ideal crystal, of fixed size, at 0 K, with no zero-point energy or spin–orbit coupling. The learned potential PET-OMat-S 1.0 proposed starting structures, and gives none of the values. r²SCAN relaxed them with quicker settings: a 2×2×2 k-mesh, a smearing of 0.2 eV, coarser grids, larger cores for a host's late metals, and plane waves that fade out around 390 eV. r²SCAN's energies are single points at those structures, on a 6×6×6 mesh (interpolated from a coarser one) with that cutoff at 570 eV and a search for lower electronic and magnetic states, and are extrapolated from a smearing of 0.1 eV to none. PBEsol, RPBE and optB86b-vdW gave single points on the coarse mesh, with spin only where r²SCAN has moments and with those structures stretched to each one's own lattice, and take r²SCAN's correction for the mesh.", "search": "The potential found 14 forms and tried 53 paths between them. r²SCAN then made 18 relaxations, screened the saddles that could matter by single points, and made 4 climbing-image elastic bands, from bent starts. No saddle's vibrations were calculated. The search lets the guest push out a host atom that stays near, but adds no other defect to the ideal crystal. This is diffusion through the perfect lattice, while in a real film grain boundaries are often much faster.", "definitions": "The migration barrier is the highest saddle of the lowest path found on which the guest can travel without end, over the defect's lowest form. The highest saddle over the guest's own element is the solution energy plus the barrier. The guest comes from face-centred cubic Ir. A relaxation volume is by how much the defect would swell a free crystal, and directions are on the conventional cell's three axes.", "known_errors": "Interstitials' barriers in compounds haven't been checked against measurements. In tests, a final mesh 1.6 times as dense moved 9 barriers by 0.01 eV on average (0.4% of their size, and 0.03 eV at most), and 21 vacancies' formation energies by 0.03 eV on average (1.4% of their size, and 0.13 eV at most). Cells of twice the size moved 14 barriers by 0.09 eV on average (3.0% of their size, and 0.39 eV at most), and 12 vacancies' formation energies by 0.07 eV on average (2.3% of their size, and 0.29 eV at most). VASP in our DFT code's place moved 7 barriers by 0.01 eV on average (0.3% of their size, and 0.02 eV at most), and 4 vacancies' formation energies by 0.01 eV on average (0.3% of their size, and 0.02 eV at most). The search can miss a lower path or form. Of 53 routes that a test searched again, twice as hard and with other potentials, 4 ended with a saddle or a resting form over 0.1 eV lower, and 2 with one that much higher, by up to 23% of the barrier. ", "host": {"name": "ZrN", "structure": "rock salt", "space_group": "Fm-3m (225)", "r²SCAN lattice constants, Å": [4.586, 4.586, 4.586], "r²SCAN bulk modulus, GPa": 262, "supercell": "128 sites, at least 12.97 Å from their images", "formation energy, eV per atom": {"r²SCAN": -1.94, "PBEsol": -1.94, "RPBE": -1.54, "optB86b-vdW": -1.95}, "r²SCAN mean Bader charges, e": {"Zr": 1.98, "N": -1.98}, "r²SCAN chemical potentials, in eV from the pure elements'": {"Zr-rich (where N vacancies cost nothing)": {"Zr": -0.4, "N": -3.48}, "N-rich (where Zr vacancies cost nothing)": {"Zr": -2.62, "N": -1.26}}}, "values": {"migration barrier, eV": {"r²SCAN": 1.2, "PBEsol": 0.88, "RPBE": 1.06, "optB86b-vdW": 1.03}, "solution energy, eV": {"r²SCAN": 8.4, "PBEsol": 8.95, "RPBE": 8.17, "optB86b-vdW": 8.66}, "highest saddle over the guest's own element, eV": {"r²SCAN": 9.6, "PBEsol": 9.83, "RPBE": 9.23, "optB86b-vdW": 9.68}, "directions": "That barrier is for travel in all three dimensions.", "with the guest never resting on a host atom's site": {"lowest such form over the lowest of all, eV": {"r²SCAN": 0.83, "PBEsol": 0.69, "RPBE": 0.75, "optB86b-vdW": 0.76}, "migration barrier from that form, eV": {"r²SCAN": 0.37, "PBEsol": 0.19, "RPBE": 0.31, "optB86b-vdW": 0.27}}, "agreement": "r²SCAN, PBEsol, RPBE and optB86b-vdW put the migration barrier from 0.88 to 1.20 eV, a spread of 27% of r²SCAN's value."}, "rates": {"about": "Each is log₁₀ of a rate in s⁻¹, as ν exp(−E/kT) with that functional's energy. ν is 2.1 THz, the frequency in a sine-shaped well of the limiting hop's r²SCAN height, length and mass. That leaves out the entropy and the number of equivalent hops, which can add two or more decades, and an error of 0.1 eV is 0.75 decades at 400 °C.", "one interstitial's passages over the highest saddle": {"100 °C": {"r²SCAN": -3.9, "PBEsol": 0.4, "RPBE": -2.0, "optB86b-vdW": -1.5}, "400 °C": {"r²SCAN": 3.3, "PBEsol": 5.7, "RPBE": 4.4, "optB86b-vdW": 4.6}, "800 °C": {"r²SCAN": 6.7, "PBEsol": 8.2, "RPBE": 7.3, "optB86b-vdW": 7.5}}}, "the lowest form, in r²SCAN": {"form": "The guest is on a site of N, 0.12 Å from its centre. An atom of N lies off the sites, 1.98 Å from the guest.", "guest's nearest atoms' distances, Å": {"N": [1.98], "Zr": [2.42, 2.42, 2.42]}, "guest's Bader charge, e": -1.52, "guest's Bader volume, Å³": 20.1, "guest's moment, μB": 0.0, "relaxation volume, Å³": 27.3, "atoms around the guest (x y z from it, Å)": "N 1.14 -1.14 1.14; Zr -2.42 -0.06 0.07; Zr 0.07 -0.06 -2.42; Zr 0.06 2.42 0.06; Zr 2.57 -0.06 0.07; Zr 0.07 -0.06 2.57; Zr 0.06 -2.57 0.06; N 0.07 2.29 -2.29; N -2.29 2.29 0.07; N -2.30 -0.08 -2.30; N 0.07 -2.41 -2.25; N -2.25 -2.41 0.07; N 2.41 2.25 0.07; N 0.07 2.25 2.41; N 2.41 -0.07 -2.25; N -2.25 -0.07 2.41"}, "the highest saddle, in r²SCAN": {"on a hop in which": "the guest moves 1.62 Å", "guest's nearest atoms' distances, Å": {"N": [2.02, 2.1, 2.1], "Zr": [2.26, 2.53, 2.53, 2.59]}, "guest's Bader charge, e": -0.3, "guest's Bader volume, Å³": 16.0, "guest's moment, μB": 0.0, "relaxation volume, Å³": 25.6, "atoms around the guest (x y z from it, Å)": "N -0.70 1.76 -0.70; N 1.80 -0.84 -0.68; N -0.68 -0.84 1.80; Zr -1.26 -1.39 -1.26; Zr -0.75 1.65 1.77; Zr 1.77 1.65 -0.75; Zr 1.73 -0.85 1.73; N 1.65 1.55 1.65; Zr -0.69 1.47 -2.96; Zr -2.96 1.47 -0.69; N -0.73 -0.85 -3.20; N -3.20 -0.85 -0.73; Zr 1.59 -0.81 -2.96; Zr -2.96 -0.81 1.59; N -0.71 -3.32 -0.71"}, "path": {"about": "Energies here are r²SCAN's with the quicker settings, over form A, which is the lowest with the final ones. These hops can be repeated without end, and each round advances the guest by 1.62 Å along [0 1 -1] on average.", "forms": {"A": {"energy, eV": 0.0, "form": "The guest is on a site of N, 0.12 Å from its centre. An atom of N lies off the sites, 1.98 Å from the guest."}, "B": {"energy, eV": 0.67, "form": "The guest lies off the sites, 1.62 Å from the nearest."}}, "hops": [{"from": "B", "to": "B", "in which": "the guest moves 1.62 Å", "top, eV": 1.11}]}, "run_times": ["r²SCAN relaxation of the perfect supercell, in our DFT code (128 atoms): 57 s on 16 vCPUs (AMD EPYC).", "r²SCAN single points at the full cutoff, on the fine mesh with a search for lower electronic states, and on the coarse mesh, in our DFT code (128 atoms): 404 s on 32 vCPUs (AMD EPYC).", "single points in PBEsol, RPBE, optB86b-vdW, in our DFT code (128 atoms): 198 s on 8 vCPUs (AMD EPYC).", "relaxations of a reference crystal or molecule in each functional, in our DFT code, 8 runs (1 to 2 atoms): 7 to 32 s each on 8 vCPUs (AMD EPYC, Intel Xeon).", "a search for forms and paths with the learned potential PET-OMat-S 1.0, which only proposes structures (129 atoms): 1,369 s on 8 vCPUs (AMD EPYC).", "a stretch of the search for the lowest path, which is many r²SCAN relaxations and elastic bands, in our DFT code (129 atoms): 158 s on one H100.", "r²SCAN single points at the full cutoff, on the fine mesh with a search for lower electronic states, and on the coarse mesh, in our DFT code, 3 runs (129 atoms): 38 to 40 s each on one H100.", "single points in PBEsol, RPBE, optB86b-vdW, in our DFT code (129 atoms): 21 s on one H100."]}